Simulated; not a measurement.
{"material": "P4₂/mnm GeO₂(100) on P-3m1 Ge₂Sb₂Te₅(0001)", "family": "junctions of semiconductors and insulators", "design": {"substrate": "Ge2Sb2Te5", "film": "GeO2", "fit": 1}, "method": "One abrupt interface between two stoichiometric slabs in vacuum, at 0 K, with the film strained to the substrate. Indices are on the axes of each space group's standard setting. Each crystal was relaxed beforehand in r²SCAN+rVV10 in VASP. The learned potential PET-MAD ranked its faces and endings, and with D3 chose the arrangement, and but for magnetic metals and some other magnets set the film's thinning and inner displacements and each slab's far face, which DFT holds as they are. r²SCAN+rVV10 in our DFT code (PAW, 480 eV, dipole correction) relaxed up to 6 Å on each side of the interface, and the same atoms of each slab alone, for up to three pairs of endings. The values are those of the pair with the highest work of separation less the cost of its two cuts, which is the potential's less what the bare slabs gain in DFT. Band edges are those of the unstrained bulk crystals in HSE06, plus any spin–orbit shift from r²SCAN in VASP, lined up by the atoms' potentials in each slab's middle, and followed to the interface along any field there.", "check_against_measurements": {"summary": "The valence offsets were compared with published measurements on 103 pairs, whatever face was measured, and the conduction offsets on 40, many of them derived from measured gaps. They were 0.91 and 0.93 eV off (root mean square). Half of the valence offsets were within 0.38 eV, but 19 missed by over 1 eV, and the worst by 3.9 eV. Sorted afterwards, those with a face that is said to be made neutral by a partly filled plane, or with a warning of a field, did no better than predicting no change, and those with a gap of over 6 eV were about 1.2 eV off. The work and the dipole are unchecked. About a fifth of the library was added after this comparison: most of its magnets, ordered alloys and semimetals, every crystal of over 24 atoms, and those with Pr, Nd or a noble gas.", "properties": {"valence offset": {"bar": "missed, with a mean error in a change of 0.92 eV, against a bar of 0.35 and 1.76 for predicting no change", "least_change_taken_as_resolved": "0.95 eV"}, "conduction offset": {"bar": "missed, with a mean error in a change of 0.70 eV, against a bar of 0.35 and 1.42 for predicting no change", "least_change_taken_as_resolved": "0.95 eV"}}}, "warnings": ["Spin–orbit coupling may close or invert Ge₂Sb₂Te₅'s gap, which these edges don't allow for, so they may be out by a few tenths of an eV.", "Ge₂Sb₂Te₅ is a small ordered cell, which stands for a crystal whose mixed atoms are usually disordered. Its gap and band edges may differ from a random one's by a few tenths of an eV.", "Nothing tests how far the two crystals would react in time, or whether this interface could be grown. Other faces, endings or oxygen contents can give very different values."], "caution": "Some of these results are doubtful; see the notes after them.", "substrate": {"formula": "Ge2Sb2Te5", "space_group": "P-3m1", "lattice_lengths_A": [4.243, 4.243, 17.33], "face": "(0001)", "cells_in_the_ending": 1, "outer_planes_before_relaxing": "Te, Sb at 1.7 Å", "on_the_relaxed_bare_face": "each element's outermost atom lies at a depth of 0.0 Å for Te, 1.7 Å for Sb and 5.4 Å for Ge", "hse06_gap_eV": 0.33, "r2scan_rvv10_gap_without_spin_orbit_coupling_eV": 0.37, "spin_orbit_coupling_included": true, "bare_ionisation_energy_eV": 4.65, "bare_electron_affinity_eV": 4.32}, "film": {"formula": "GeO2", "space_group": "P4_2/mnm", "lattice_lengths_A": [4.4, 4.4, 2.875], "face": "(100)", "cells_in_the_ending": 1, "outer_planes_before_relaxing": "O, Ge at 0.9 Å, O at 1.7 Å, O at 2.2 Å", "on_the_relaxed_bare_face": "each element's outermost atom lies at a depth of 0.0 Å for O and 1.0 Å for Ge", "note": "The lattice lengths are the unstrained crystal's, and the bare levels the strained film's.", "hse06_gap_eV": 3.75, "r2scan_rvv10_gap_without_spin_orbit_coupling_eV": 2.51, "spin_orbit_coupling_included": true, "bare_ionisation_energy_eV": 9.5, "bare_electron_affinity_eV": 5.75}, "fit": "5 cells of GeO₂(100) on 4 of Ge₂Sb₂Te₅(0001), with [010] along [11-20], in 62.4 Å² and 192 atoms; the film is strained by +2.2% and −3.5% in the plane and +0.8% along its normal", "values": {"valence_offset_eV": -3.8, "conduction_offset_eV": -0.38, "work_of_separation_J_per_m2": 0.27, "shortest_distance_across_A": 3.1, "interface_dipole_eV": 1.04, "alignment": "a broken gap (type III), with the lower conduction edge in GeO₂ and the higher valence edge in Ge₂Sb₂Te₅"}, "standard_errors": {"valence_offset_eV": 0.2, "conduction_offset_eV": 0.2, "interface_dipole_eV": 0.2}, "definitions": {"valence_offset_eV": "The film's valence edge less the substrate's.", "conduction_offset_eV": "The film's conduction edge less the substrate's.", "work_of_separation_J_per_m2": "The energy to part the interface into two relaxed slabs, with the film still strained.", "shortest_distance_across_A": "The shortest distance between an atom of the substrate and one of the film.", "interface_dipole_eV": "How far joining raises the film's levels against the substrate's, from where a common vacuum level puts them.", "standard_errors": "Rough allowances for tied endings, a field in a slab, charge in r²SCAN's bands or a semimetal's gap on the k-mesh. They aren't statistical, and leave out the method's own error."}, "search": ["the learned potential PET-MAD, with D3's dispersion, relaxed 32 placings, and has a work of separation of 0.34 J/m² for this one", "Ge₂Sb₂Te₅ ends, before relaxing and in one cell of its face, in Te, Sb at 1.7 Å", "GeO₂ ends, before relaxing and in one cell of its face, in O, Ge at 0.9 Å, O at 1.7 Å, O at 2.2 Å"], "other_endings": [], "bonding": "shortest distance across 3.10 Å (O–Te, the film's atom first); contacts within 1.17 times their covalent radii and 0.7 Å of both atoms' shortest: none", "structure": {"cell_A": [[4.243, 0.0, 0.0], [0.0, 14.699, 0.0], [0.0, 0.0, 67.2]], "symbols": "Te Sb Te Ge Te Ge Te Sb Te Te Sb Te Ge Te Ge Te Sb Te Te Sb Te Ge Te Ge Te Sb Te Te Sb Te Ge Te Ge Te Sb Te Te Sb Te Ge Te Ge Te Sb Te Te Sb Te Ge Te Ge Te Sb Te Te Sb Te Ge Te Ge Te Sb Te Te Sb Te Ge Te Ge Te Sb Te O Ge O O Ge O O Ge O O Ge O O Ge O O Ge O O Ge O O Ge O O Ge O O Ge O O Ge O O Ge O O Ge O O Ge O O Ge O O Ge O O Ge O O Ge O O Ge O O Ge O O Ge O O Ge O O Ge O O Ge O O Ge O O Ge O O Ge O O Ge O O Ge O O Ge O O Ge O O Ge O O Ge O O Ge O O Ge O O Ge O O Ge O O Ge O O Ge O O Ge O", "substrate_atoms": 72, "positions_from_the_learned_potential_A": [[2.12, 1.23, 7.6], [0.01, 0.0, 9.3], [0.0, 2.45, 11.32], [2.12, 1.22, 12.98], [0.0, 0.0, 14.7], [4.24, 2.45, 16.41], [2.12, 1.22, 18.07], [0.0, 0.0, 20.1], [4.24, 2.45, 21.81], [2.12, 1.22, 24.92], [0.0, 0.0, 26.62], [4.24, 2.45, 28.65], [2.12, 1.22, 30.31], [0.0, 0.0, 32.03], [4.24, 2.45, 33.74], [2.12, 1.23, 35.37], [4.23, 0.01, 37.42], [0.0, 2.44, 39.14], [0.0, 4.9, 7.6], [2.13, 3.68, 9.3], [2.12, 6.13, 11.32], [0.0, 4.9, 12.98], [2.12, 3.67, 14.7], [2.12, 6.12, 16.41], [0.0, 4.9, 18.07], [2.12, 3.67, 20.1], [2.12, 6.12, 21.81], [0.0, 4.9, 24.92], [2.12, 3.67, 26.62], [2.12, 6.12, 28.65], [0.0, 4.9, 30.31], [2.12, 3.67, 32.03], [2.12, 6.12, 33.74], [4.24, 4.9, 35.38], [2.14, 3.67, 37.44], [2.13, 6.12, 39.08], [2.12, 8.58, 7.6], [0.01, 7.35, 9.3], [0.0, 9.8, 11.32], [2.12, 8.57, 12.98], [0.0, 7.35, 14.7], [4.24, 9.8, 16.41], [2.12, 8.57, 18.07], [0.0, 7.35, 20.1], [4.24, 9.8, 21.81], [2.12, 8.57, 24.92], [0.0, 7.35, 26.62], [4.24, 9.8, 28.65], [2.12, 8.57, 30.31], [0.0, 7.35, 32.03], [4.24, 9.8, 33.74], [2.13, 8.58, 35.36], [4.23, 7.35, 37.4], [4.24, 9.82, 39.14], [0.0, 12.25, 7.6], [2.13, 11.03, 9.3], [2.12, 13.48, 11.32], [0.0, 12.25, 12.98], [2.12, 11.02, 14.7], [2.12, 13.47, 16.41], [0.0, 12.25, 18.07], [2.12, 11.02, 20.1], [2.12, 13.47, 21.81], [0.0, 12.25, 24.92], [2.12, 11.02, 26.62], [2.12, 13.47, 28.65], [0.0, 12.25, 30.31], [2.12, 11.02, 32.03], [2.12, 13.47, 33.74], [4.24, 12.25, 35.37], [2.14, 11.03, 37.45], [2.12, 13.49, 39.1], [3.88, 10.65, 59.6], [0.17, 12.12, 58.65], [1.24, 10.65, 57.88], [3.29, 12.12, 57.21], [2.37, 10.65, 56.42], [1.52, 12.12, 55.59], [3.64, 10.65, 55.03], [0.25, 12.12, 54.2], [1.09, 10.66, 53.35], [3.21, 12.13, 52.83], [2.37, 10.65, 51.99], [1.53, 12.12, 51.14], [3.65, 10.65, 50.62], [0.25, 12.12, 49.77], [1.09, 10.66, 48.92], [3.21, 12.13, 48.4], [2.37, 10.65, 47.55], [1.52, 12.12, 46.7], [3.63, 10.65, 46.14], [0.25, 12.12, 45.34], [1.16, 10.65, 44.51], [3.37, 12.12, 43.86], [2.3, 10.64, 43.11], [1.78, 12.11, 42.11], [3.88, 13.59, 59.6], [0.17, 0.36, 58.65], [1.24, 13.59, 57.88], [3.29, 0.36, 57.21], [2.37, 13.59, 56.42], [1.52, 0.36, 55.59], [3.64, 13.59, 55.03], [0.25, 0.36, 54.2], [1.09, 13.6, 53.35], [3.21, 0.37, 52.83], [2.37, 13.59, 51.99], [1.53, 0.36, 51.14], [3.65, 13.59, 50.62], [0.25, 0.36, 49.77], [1.09, 13.6, 48.92], [3.21, 0.37, 48.4], [2.37, 13.59, 47.55], [1.52, 0.36, 46.7], [3.63, 13.59, 46.14], [0.25, 0.36, 45.34], [1.16, 13.59, 44.51], [3.36, 0.36, 43.86], [2.3, 13.59, 43.11], [1.79, 0.36, 42.11], [3.88, 1.83, 59.6], [0.17, 3.3, 58.65], [1.24, 1.83, 57.88], [3.29, 3.3, 57.21], [2.37, 1.83, 56.42], [1.52, 3.3, 55.59], [3.64, 1.83, 55.03], [0.25, 3.3, 54.2], [1.09, 1.84, 53.35], [3.21, 3.31, 52.83], [2.37, 1.83, 51.99], [1.53, 3.3, 51.14], [3.65, 1.83, 50.62], [0.25, 3.3, 49.77], [1.09, 1.84, 48.92], [3.21, 3.31, 48.4], [2.37, 1.83, 47.55], [1.52, 3.3, 46.7], [3.63, 1.83, 46.14], [0.25, 3.3, 45.34], [1.16, 1.83, 44.51], [3.37, 3.3, 43.87], [2.3, 1.83, 43.11], [1.79, 3.31, 42.11], [3.88, 4.77, 59.6], [0.17, 6.24, 58.65], [1.24, 4.77, 57.88], [3.29, 6.24, 57.21], [2.37, 4.77, 56.42], [1.52, 6.24, 55.59], [3.64, 4.77, 55.03], [0.25, 6.24, 54.2], [1.09, 4.78, 53.35], [3.21, 6.25, 52.83], [2.37, 4.77, 51.99], [1.53, 6.24, 51.14], [3.65, 4.77, 50.62], [0.25, 6.24, 49.77], [1.09, 4.78, 48.92], [3.21, 6.25, 48.4], [2.37, 4.77, 47.55], [1.52, 6.24, 46.71], [3.63, 4.77, 46.15], [0.25, 6.24, 45.35], [1.16, 4.77, 44.53], [3.37, 6.24, 43.87], [2.3, 4.77, 43.13], [1.75, 6.24, 42.16], [3.88, 7.71, 59.6], [0.17, 9.18, 58.65], [1.24, 7.71, 57.88], [3.29, 9.18, 57.21], [2.37, 7.71, 56.42], [1.52, 9.18, 55.59], [3.64, 7.71, 55.03], [0.25, 9.18, 54.2], [1.09, 7.72, 53.35], [3.21, 9.19, 52.83], [2.37, 7.71, 51.99], [1.53, 9.18, 51.14], [3.65, 7.71, 50.62], [0.25, 9.18, 49.77], [1.09, 7.72, 48.92], [3.21, 9.19, 48.4], [2.37, 7.71, 47.55], [1.52, 9.18, 46.71], [3.63, 7.71, 46.15], [0.25, 9.18, 45.35], [1.16, 7.72, 44.52], [3.36, 9.18, 43.87], [2.3, 7.71, 43.13], [1.79, 9.17, 42.11]], "relaxed_positions_A": [[2.12, 1.23, 7.6], [0.01, 0.0, 9.3], [0.0, 2.45, 11.32], [2.12, 1.22, 12.98], [0.0, 0.0, 14.7], [4.24, 2.45, 16.41], [2.12, 1.22, 18.07], [0.0, 0.0, 20.1], [4.24, 2.45, 21.81], [2.12, 1.22, 24.92], [0.0, 0.0, 26.62], [4.24, 2.45, 28.65], [2.12, 1.22, 30.31], [0.0, 0.0, 32.03], [4.24, 2.45, 33.74], [2.13, 1.21, 35.41], [4.23, 0.02, 37.45], [-0.0, 2.42, 39.2], [0.0, 4.9, 7.6], [2.13, 3.68, 9.3], [2.12, 6.13, 11.32], [0.0, 4.9, 12.98], [2.12, 3.67, 14.7], [2.12, 6.12, 16.41], [0.0, 4.9, 18.07], [2.12, 3.67, 20.1], [2.12, 6.12, 21.81], [0.0, 4.9, 24.92], [2.12, 3.67, 26.62], [2.12, 6.12, 28.65], [0.0, 4.9, 30.31], [2.12, 3.67, 32.03], [2.12, 6.12, 33.74], [4.24, 4.88, 35.44], [2.14, 3.66, 37.48], [2.14, 6.11, 39.1], [2.12, 8.58, 7.6], [0.01, 7.35, 9.3], [0.0, 9.8, 11.32], [2.12, 8.57, 12.98], [0.0, 7.35, 14.7], [4.24, 9.8, 16.41], [2.12, 8.57, 18.07], [0.0, 7.35, 20.1], [4.24, 9.8, 21.81], [2.12, 8.57, 24.92], [0.0, 7.35, 26.62], [4.24, 9.8, 28.65], [2.12, 8.57, 30.31], [0.0, 7.35, 32.03], [4.24, 9.8, 33.74], [2.13, 8.56, 35.4], [4.24, 7.36, 37.42], [4.23, 9.79, 39.2], [0.0, 12.25, 7.6], [2.13, 11.03, 9.3], [2.12, 13.48, 11.32], [0.0, 12.25, 12.98], [2.12, 11.02, 14.7], [2.12, 13.47, 16.41], [0.0, 12.25, 18.07], [2.12, 11.02, 20.1], [2.12, 13.47, 21.81], [0.0, 12.25, 24.92], [2.12, 11.02, 26.62], [2.12, 13.47, 28.65], [0.0, 12.25, 30.31], [2.12, 11.02, 32.03], [2.12, 13.47, 33.74], [4.24, 12.23, 35.43], [2.14, 11.03, 37.5], [2.13, 13.47, 39.14], [3.88, 10.65, 59.58], [0.17, 12.12, 58.63], [1.24, 10.65, 57.86], [3.29, 12.12, 57.19], [2.38, 10.65, 56.4], [1.52, 12.12, 55.57], [3.64, 10.65, 55.02], [0.25, 12.12, 54.18], [1.1, 10.65, 53.33], [3.22, 12.12, 52.81], [2.37, 10.65, 51.97], [1.53, 12.12, 51.12], [3.65, 10.65, 50.6], [0.25, 12.12, 49.75], [1.1, 10.65, 48.9], [3.22, 12.12, 48.38], [2.37, 10.65, 47.53], [1.52, 12.12, 46.7], [3.64, 10.66, 46.14], [0.25, 12.12, 45.31], [1.17, 10.65, 44.51], [3.36, 12.12, 43.85], [2.29, 10.65, 43.08], [1.75, 12.12, 42.12], [3.88, 13.59, 59.58], [0.17, 0.36, 58.63], [1.24, 13.59, 57.86], [3.29, 0.36, 57.19], [2.38, 13.59, 56.4], [1.52, 0.36, 55.57], [3.64, 13.59, 55.02], [0.25, 0.36, 54.18], [1.1, 13.59, 53.33], [3.22, 0.36, 52.81], [2.37, 13.59, 51.97], [1.53, 0.36, 51.12], [3.65, 13.59, 50.6], [0.25, 0.36, 49.75], [1.1, 13.59, 48.9], [3.22, 0.36, 48.38], [2.37, 13.59, 47.53], [1.52, 0.36, 46.7], [3.63, 13.59, 46.14], [0.25, 0.36, 45.31], [1.17, 13.59, 44.51], [3.36, 0.36, 43.85], [2.29, 13.59, 43.08], [1.75, 0.36, 42.12], [3.88, 1.83, 59.58], [0.17, 3.3, 58.63], [1.24, 1.83, 57.86], [3.29, 3.3, 57.19], [2.38, 1.83, 56.4], [1.52, 3.3, 55.57], [3.64, 1.83, 55.02], [0.25, 3.3, 54.18], [1.1, 1.84, 53.33], [3.22, 3.3, 52.81], [2.37, 1.83, 51.97], [1.53, 3.3, 51.12], [3.65, 1.83, 50.6], [0.25, 3.3, 49.75], [1.1, 1.84, 48.9], [3.22, 3.3, 48.38], [2.37, 1.83, 47.53], [1.51, 3.3, 46.7], [3.64, 1.83, 46.14], [0.25, 3.3, 45.32], [1.17, 1.83, 44.51], [3.36, 3.3, 43.85], [2.29, 1.83, 43.08], [1.76, 3.31, 42.12], [3.88, 4.77, 59.58], [0.17, 6.24, 58.63], [1.24, 4.77, 57.86], [3.29, 6.24, 57.19], [2.38, 4.77, 56.4], [1.52, 6.24, 55.57], [3.64, 4.77, 55.02], [0.25, 6.24, 54.18], [1.1, 4.78, 53.33], [3.22, 6.24, 52.81], [2.37, 4.77, 51.97], [1.53, 6.24, 51.12], [3.65, 4.77, 50.6], [0.25, 6.24, 49.75], [1.1, 4.78, 48.9], [3.22, 6.24, 48.38], [2.37, 4.77, 47.53], [1.51, 6.24, 46.7], [3.63, 4.77, 46.14], [0.25, 6.24, 45.32], [1.17, 4.77, 44.53], [3.36, 6.24, 43.86], [2.29, 4.77, 43.1], [1.73, 6.24, 42.17], [3.88, 7.71, 59.58], [0.17, 9.18, 58.63], [1.24, 7.71, 57.86], [3.29, 9.18, 57.19], [2.38, 7.71, 56.4], [1.52, 9.18, 55.57], [3.64, 7.71, 55.02], [0.25, 9.18, 54.18], [1.1, 7.71, 53.33], [3.22, 9.18, 52.81], [2.37, 7.71, 51.97], [1.53, 9.18, 51.12], [3.65, 7.71, 50.6], [0.25, 9.18, 49.75], [1.1, 7.71, 48.9], [3.22, 9.18, 48.38], [2.37, 7.71, 47.53], [1.51, 9.18, 46.7], [3.63, 7.71, 46.14], [0.25, 9.18, 45.32], [1.17, 7.71, 44.53], [3.36, 9.19, 43.86], [2.29, 7.72, 43.1], [1.76, 9.18, 42.12]], "largest_force_eV_per_A": 0.125}, "notes_on_the_results": {"warnings": ["In r²SCAN's narrower gaps the two crystals' bands overlap, so charge that passes between them may make the offsets too small."]}, "run_times": ["structure search with the learned potential PET-MAD and D3 (192 atoms): 553 s on 16 vCPUs (AMD EPYC).", "r²SCAN+rVV10 potentials and edges of a bulk crystal in our DFT code, 2 runs (6 to 9 atoms): 4 to 9 s each on 16 vCPUs (AMD EPYC).", "HSE06 band edges of a bulk crystal in our DFT code, 2 runs (6 to 9 atoms): 5 to 17 s each on 16 vCPUs (AMD EPYC).", "r²SCAN+rVV10 relaxation of a slab in our DFT code, 3 runs (72 to 192 atoms): 79 to 1,229 s each on 16 vCPUs (AMD EPYC).", "r²SCAN+rVV10 single point of a slab in our DFT code, 3 runs (72 to 192 atoms): 99 to 358 s each on 16 vCPUs (AMD EPYC)."]}